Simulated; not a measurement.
{"reaction": "SiF3CH2CH3 + Zn(C2H5)2 → SiF2(CH2CH3)2 + Zn(C2H5)F", "what": "Exchange of ligands in the gas: F on Si changes places with C2H5 on the Zn of Zn(C2H5)2.", "about": "One reaction of two uncharged molecules in the gas. The first is a precursor for atomic layer or chemical vapour deposition, a fragment of one or the product of its earlier exchanges, and the other a co-reactant, etchant, by-product or radical that it may meet. Such reactions run where doses overlap, and are only analogues of those on a surface. The reaction was listed by rule, so the same pair may react faster in another way, and its molecules may never have been made. Each is taken as a monomer, though some, such as BH3 and many of Al's, dimerise. Formulas show which atoms are joined, and no multiple bonds.", "method": {"program": "PySCF 2.15.1, in Gaussian basis sets with density fitting. Elements beyond Kr have scalar-relativistic core potentials, and lighter ones no relativity.", "search": "The learned potential OrbMol-v2 searched each molecule's shapes, conformers and spins. It sought the path from random guesses with the bonds half made, and by drawing the free molecules together, and followed each saddle down on both sides. Isomers of one complex are taken to interconvert freely.", "structures": "The lowest few forms of each molecule and the lowest path's saddles were relaxed in ωB97X-D3(BJ), in def2-TZVP with def2-SVP on C and H. So were that path's intermediates, and the reactants' complex and the deepest one where the potential binds them by over 34 kJ/mol, in one whole spin. That functional also gave the harmonic vibrations (by finite differences), the dipoles, the Mayer bond orders and the Hirshfeld charges, whose free atoms are spherical, spin-restricted Hartree–Fock ones.", "energies": "Single points on those structures in def2-TZVPD, with no counterpoise correction. ωB97M-V is the main method, and each molecule has the spin that is lowest in it. Open shells are unrestricted, and so is a singlet saddle, pair's complex or molecule with a partly filled d shell, where ωB97X-D3(BJ) finds that lower. Those states were tested for stability only in that functional, from which the others start. The d⁰ molecules of Cr, Ru and Os were tested too, unless a doubt says otherwise, but are taken as open shells only where all four functionals prefer that by 8 kJ/mol or more, since exact exchange favours it. Other singlet molecules are restricted and untested. r²SCAN has no exact exchange, and usually puts barriers too low. Spin–orbit coupling is left out, but for the levels of free O, OH and halogen atoms, which are from separate first-order PBE0 runs in our DFT code.", "CCSD(T)": "On restricted Hartree–Fock orbitals with a frozen core, in def2-TZVPP, plus MP2's change on going to def2-QZVPP. It isn't extrapolated to a complete basis. Transition metals' outer s and p shells, and the d shells of Ga to Br and In to I, are correlated in these valence bases with no counterpoise correction, which overbinds their saddles and complexes (by up to 26 kJ/mol, or 39%, in a few tests in MP2).", "thermal_terms": "Ideal gases at 1 bar, of rigid rotors with unscaled harmonic vibrations, each in one conformer. The entropy of modes under about 100 cm⁻¹ is damped by Grimme's formula. All the methods share these terms.", "rates": "Transition-state theory from the free reactants over each saddle, with Eckart's tunnelling. That is in series with their meeting, as hard spheres 5 Å across, and with the products' parting, by detailed balance with such a meeting (or for a single product, with its falling apart at kT/h). They're forward rates, in the limit of high pressure, with any complex in a steady state. An error of 10 kJ/mol changes one eightfold at 300 °C. The shared entropies' error can be tenfold too, and isn't in the spread."}, "known_errors": ["Against measurements on small molecules, ωB97M-V missed three of our five marks. Its reaction enthalpies are off by 7 kJ/mol on average (8%) in 27 cases with no transition metal, which passed, and by 20 (24%) in 14 with one, which missed. Its 16 rates of abstraction are off threefold on average, which passed. Its 12 other rates are off twentyfold, and their changes between like cases by 106%, which missed. The worst are its only two of transition metals: Ti(NMe2)4 with NH3 is ten million times too slow, for no known reason, and Fe(CO)4 with H2, which changes spin, 20,000 times too fast. Its 20 activation energies are off by 7 kJ/mol (42%), which missed. In that order CCSD(T), which lacks that Ti case, is off by 6%, 16%, elevenfold, eightfold and 21%. Four more cases have no calculated rate. Nearly all the rates are of silanes and germanes, and none is of Mo, W, Ru, Rh or Ir, nor of an exchange between centres, a silylation, an addition to an oxo or a transfer of O.", "In 47 random cases with a rate, most of them small, a separate search from other random starts gave one over ten times higher in 1 (2%), by 300,000 times, and over ten times lower in 2.", "DFT refines only the potential's lowest saddle for a stage, unless that fails. "], "molecules": {"SiF3CH2CH3": {"spin": "singlet", "reacting_bonds": ["Si–F 1.59 Å, order 1.15"], "charges_e": ["Si +0.58"], "dipole_D": 2.55, "symmetry_number": 1}, "Zn(C2H5)2": {"spin": "singlet", "reacting_bonds": ["Zn–C 1.96 Å, order 0.97"], "charges_e": ["Zn +0.48"], "dipole_D": 0.13, "symmetry_number": 2}, "SiF2(CH2CH3)2": {"spin": "singlet", "reacting_bonds": ["Si–C 1.85 Å, order 1.10"], "charges_e": ["Si +0.50"], "dipole_D": 2.47, "symmetry_number": 2}, "Zn(C2H5)F": {"spin": "singlet", "reacting_bonds": ["Zn–F 1.76 Å, order 0.79"], "charges_e": ["Zn +0.56"], "dipole_D": 2.9, "symmetry_number": 1}}, "reaction_enthalpy_at_298_K_kJ_mol": {"ωB97M-V": 31.7, "PW6B95-D3(BJ)": 31.5, "PBE0-D3(BJ)": 29.1, "r²SCAN-D4": 32.6, "CCSD(T)": 44.7, "range": "15.6 kJ/mol, 46% of their mean size", "signs": "agree"}, "of_which_zero_point_kJ_mol": 1.4, "reaction_entropy_at_298_K_J_mol_K": -8.4, "ωB97M-V_reaction_free_energy_at_1_bar_kJ_mol": {"100 °C": 34.6, "200 °C": 35.1, "300 °C": 35.6, "400 °C": 36.1}, "paths": [{"whole_spin": "singlet", "tries": 184, "path": "The lowest found. A lower one may exist.", "stages": [{"saddle_between": "the reactants' complex and the products' complex, by descents on the potential, whose saddle is like this one", "imaginary_mode_cm-1": "155i", "enthalpy_over_the_free_reactants_at_298_K_kJ_mol": {"ωB97M-V": 97.4, "PW6B95-D3(BJ)": 93.9, "PBE0-D3(BJ)": 100.6, "r²SCAN-D4": 93.3, "range": "7.3 kJ/mol, 8% of their mean size", "signs": "agree"}, "of_which_zero_point_kJ_mol": 2.8, "entropy_at_298_K_J_mol_K": -191.1, "parting": ["Si–F 1.67 Å, order 0.94", "Zn–C 2.03 Å, order 0.72"], "forming": ["Si–C 2.40 Å, order 0.38", "Zn–F 2.46 Å, order 0.09"], "charge_on_the_first_reactants_atoms_e": -0.18, "structure_Å": "C 0.00 0.00 0.00; H -0.63 0.82 -0.39; H 1.05 0.30 -0.11; H -0.21 -0.09 1.08; C -0.28 -1.32 -0.73; H -0.08 -1.21 -1.81; H 0.41 -2.11 -0.40; Si -2.00 -2.00 -0.55; F -1.68 -3.49 -1.12; F -2.45 -2.43 0.95; F -2.81 -0.55 -0.54; Zn -4.66 -2.11 -0.11; C -3.89 -2.43 -1.96; H -2.98 -2.09 -2.49; H -4.60 -1.67 -2.34; C -4.26 -3.83 -2.47; H -3.56 -4.58 -2.10; H -5.27 -4.12 -2.14; H -4.26 -3.88 -3.58; C -5.94 -1.87 1.34; H -6.30 -2.87 1.65; H -6.83 -1.34 0.95; C -5.34 -1.11 2.53; H -4.46 -1.64 2.95; H -6.07 -1.00 3.35; H -5.01 -0.10 2.25"}], "lowest_complexes_found": [{"what": "the products' complex", "enthalpy_over_the_free_reactants_at_298_K_kJ_mol": {"ωB97M-V": -5.7, "PW6B95-D3(BJ)": -5.3, "PBE0-D3(BJ)": -4.1, "r²SCAN-D4": -6.4, "range": "2.3 kJ/mol, of values near zero", "signs": "agree"}, "entropy_at_298_K_J_mol_K": -166.0, "parting": ["Si–F 3.05 Å, order 0.03", "Zn–C 4.24 Å, order 0.00"], "forming": ["Si–C 1.84 Å, order 1.13", "Zn–F 1.79 Å, order 0.70"], "charge_on_the_first_reactants_atoms_e": -0.29}]}], "rates": {"°C": [100, 200, 300, 400], "log10_rate_constant_cm3_per_molecule_and_s": {"ωB97M-V": [-30.1, -27.1, -25.2, -23.7], "PW6B95-D3(BJ)": [-29.6, -26.7, -24.8, -23.5], "PBE0-D3(BJ)": [-30.6, -27.5, -25.5, -24.0], "r²SCAN-D4": [-29.5, -26.7, -24.8, -23.4], "range": [1.1, 0.8, 0.7, 0.6]}, "ωB97M-V_log10_chance_per_collision": [-20.6, -17.6, -15.7, -14.3], "ωB97M-V_limited_at_300_°C_by": "a saddle", "ωB97M-V_tunnelling_factor_at_the_highest_saddle": [1.0, 1.0, 1.0, 1.0]}, "run_times": ["search over shapes, conformers and spins, with the learned potential OrbMol-v2, 4 runs (9 to 17 atoms): 17 to 30 s each on 4 vCPUs (AMD EPYC, Intel Xeon).", "ωB97X-D3(BJ) relaxations and vibrations, and single points in four functionals, in PySCF, 3 runs (11 to 17 atoms): 244 to 891 s each on 8 vCPUs (AMD EPYC).", "ωB97X-D3(BJ) relaxations and vibrations, and single points in four functionals, in PySCF (9 atoms): 162 s on 4 vCPUs (AMD EPYC).", "search for a reaction's path, with the learned potential OrbMol-v2, 2 runs (26 atoms): 576 to 1,204 s each on 16 vCPUs (AMD EPYC, Intel Xeon).", "ωB97X-D3(BJ) saddle search and vibrations, and single points in four functionals, in PySCF (26 atoms): 1,985 s on 16 vCPUs (AMD EPYC).", "ωB97X-D3(BJ) relaxation of a complex, its vibrations, and single points in four functionals, in PySCF (26 atoms): 2,582 s on 16 vCPUs (Intel Xeon).", "CCSD(T) in a triple-zeta basis, and MP2 in that and a quadruple-zeta one, in PySCF, 3 runs (11 to 17 atoms): 408 to 2,857 s each on 16 vCPUs (AMD EPYC, Intel Xeon).", "CCSD(T) in a triple-zeta basis, and MP2 in that and a quadruple-zeta one, in PySCF (9 atoms): 430 s on 8 vCPUs (AMD EPYC)."]}